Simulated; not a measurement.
{"material": "P3₁21 GeO₂(10-10) on R-3c CaCO₃(10-11)", "family": "junctions of semiconductors and insulators", "design": {"substrate": "CaCO3", "film": "GeO2 P3_121", "fit": 1}, "method": "One abrupt interface between two stoichiometric slabs in vacuum, at 0 K, with the film strained to the substrate. Indices are on the axes of each space group's standard setting. Each crystal was relaxed beforehand in r²SCAN+rVV10 in VASP. The learned potential PET-MAD ranked its faces and endings, and with D3 chose the arrangement, and but for magnetic metals and some other magnets set the film's thinning and inner displacements and each slab's far face, which DFT holds as they are. r²SCAN+rVV10 in our DFT code (PAW, 480 eV, dipole correction) relaxed up to 6 Å on each side of the interface, and the same atoms of each slab alone, for up to three pairs of endings. The values are those of the pair with the highest work of separation less the cost of its two cuts, which is the potential's less what the bare slabs gain in DFT. Band edges are those of the unstrained bulk crystals in HSE06, plus any spin–orbit shift from r²SCAN in VASP, lined up by the atoms' potentials in each slab's middle, and followed to the interface along any field there.", "check_against_measurements": {"summary": "The valence offsets were compared with published measurements on 103 pairs, whatever face was measured, and the conduction offsets on 40, many of them derived from measured gaps. They were 0.91 and 0.93 eV off (root mean square). Half of the valence offsets were within 0.38 eV, but 19 missed by over 1 eV, and the worst by 3.9 eV. Sorted afterwards, those with a face that is said to be made neutral by a partly filled plane, or with a warning of a field, did no better than predicting no change, and those with a gap of over 6 eV were about 1.2 eV off. The work and the dipole are unchecked. About a fifth of the library was added after this comparison: most of its magnets, ordered alloys and semimetals, every crystal of over 24 atoms, and those with Pr, Nd or a noble gas.", "properties": {"valence offset": {"bar": "missed, with a mean error in a change of 0.92 eV, against a bar of 0.35 and 1.76 for predicting no change", "least_change_taken_as_resolved": "0.95 eV"}, "conduction offset": {"bar": "missed, with a mean error in a change of 0.70 eV, against a bar of 0.35 and 1.42 for predicting no change", "least_change_taken_as_resolved": "0.95 eV"}}}, "known_limit": "Our DFT code often warns that a k-mesh, which is shifted off Γ, lacks the crystal's symmetry. For 107 bulk crystals with that warning, the HSE06 gaps were within 0.1 eV of VASP's. Its effect on the slabs is untested.", "warnings": ["Nothing tests how far the two crystals would react in time, or whether this interface could be grown. Other faces, endings or oxygen contents can give very different values."], "caution": "Some of these results are doubtful; see the notes after them.", "substrate": {"formula": "CaCO3", "space_group": "R-3c", "lattice_lengths_A": [5.006, 5.006, 16.782], "face": "(10-11)", "cells_in_the_ending": 2, "outer_planes_before_relaxing": "CaO₂, C₂O₂ at 1.1 Å, Ca₂O₄ at 2.1 Å", "on_the_relaxed_bare_face": "each element's outermost atom lies at a depth of 0.0 Å for O, 0.3 Å for Ca and 0.9 Å for C", "hse06_gap_eV": 7.13, "r2scan_rvv10_gap_without_spin_orbit_coupling_eV": 5.76, "spin_orbit_coupling_included": false, "bare_ionisation_energy_eV": 7.22, "bare_electron_affinity_eV": 0.08}, "film": {"formula": "GeO2", "space_group": "P3_121", "lattice_lengths_A": [4.927, 4.927, 5.651], "face": "(10-10)", "cells_in_the_ending": 1, "outer_planes_before_relaxing": "O, GeO at 0.5 Å, GeO at 1.2 Å, O at 1.6 Å", "on_the_relaxed_bare_face": "each element's outermost atom lies at a depth of 0.0 Å for O and 1.0 Å for Ge", "note": "The lattice lengths are the unstrained crystal's, and the bare levels the strained film's.", "hse06_gap_eV": 5.43, "r2scan_rvv10_gap_without_spin_orbit_coupling_eV": 4.14, "spin_orbit_coupling_included": true, "bare_ionisation_energy_eV": 11.11, "bare_electron_affinity_eV": 5.68}, "fit": "2 cells of GeO₂(10-10) on 2 of CaCO₃(10-11), with [1-210] along [1-210], in 57.9 Å² and 180 atoms; the film is strained by +2.2% and +1.6% in the plane and −1.1% along its normal", "values": {"valence_offset_eV": -1.62, "conduction_offset_eV": -3.32, "work_of_separation_J_per_m2": 1.6, "shortest_distance_across_A": 1.81, "interface_dipole_eV": 2.27, "alignment": "staggered (type II), with the lower conduction edge in GeO₂ and the higher valence edge in CaCO₃"}, "standard_errors": {}, "definitions": {"valence_offset_eV": "The film's valence edge less the substrate's.", "conduction_offset_eV": "The film's conduction edge less the substrate's.", "work_of_separation_J_per_m2": "The energy to part the interface into two relaxed slabs, with the film still strained.", "shortest_distance_across_A": "The shortest distance between an atom of the substrate and one of the film.", "interface_dipole_eV": "How far joining raises the film's levels against the substrate's, from where a common vacuum level puts them."}, "search": ["the learned potential PET-MAD, with D3's dispersion, relaxed 64 placings of 2 pairs of endings, and has a work of separation of 1.53 J/m² for this one", "CaCO₃(10-11) is made neutral by a partly filled outer plane, and ends, before relaxing and in 2 cells of its face, in CaO₂, C₂O₂ at 1.1 Å, Ca₂O₄ at 2.1 Å", "GeO₂ ends, before relaxing and in one cell of its face, in O, GeO at 0.5 Å, GeO at 1.2 Å, O at 1.6 Å", "GeO₂ is chiral, and the search may have laid it in either hand"], "other_endings": ["in the same DFT with GeO₂ ending in O, Ge at 0.4 Å, O at 0.7 Å, O at 1.7 Å, which ranks 1.31 J/m² behind: valence offset −1.39 eV, conduction offset −3.09 eV, dipole +1.09 eV and work of separation 0.48 J/m², with a bare ionisation energy of 9.69 eV for GeO₂ and Ge–O nearest across (its joined cell's furthest atom, of O, moved 1.50 Å; less sure, for states deep in a bare slab's gap, a rearranged joined cell and a rearranged bare slab)"], "bonding": "shortest distance across 1.81 Å (Ge–O, the film's atom first); contacts within 1.17 times their covalent radii and 0.7 Å of both atoms' shortest: Ge–O 3.5 per nm² at 1.81–1.83 Å, O–Ca 6.9 per nm² at 2.21–2.49 Å", "structure": {"cell_A": [[5.006, 0.0, 0.0], [0.0, 11.555, 0.0], [0.0, 0.0, 51.84]], "symbols": "O O Ca C O C O O O Ca Ca O O C O C O O O Ca Ca O O C O C O O O Ca Ca O O C O C O O O Ca Ca O O C O C O O O Ca Ca O O C O C O O O Ca Ca O O C O C O O O Ca Ca O O C O C O O O Ca Ca O O C O C O Ca O O O Ge O O O Ge Ge O O O Ge O O O Ge Ge O O O Ge O O O Ge Ge O O O Ge O O O Ge Ge O O O Ge O O O Ge Ge O O O Ge O O O Ge Ge O O O Ge O O O Ge Ge O O O Ge O O O Ge Ge O O O Ge O O O Ge Ge O O O Ge O O O Ge Ge O O", "substrate_atoms": 90, "positions_from_the_learned_potential_A": [[2.78, 4.42, 6.61], [0.81, 1.59, 6.92], [0.01, 3.71, 6.92], [2.39, 5.28, 7.48], [1.15, 5.64, 7.49], [5.0, 0.75, 7.5], [3.83, 0.6, 7.09], [4.02, 3.01, 8.84], [1.85, 8.54, 8.62], [4.97, 7.3, 8.66], [2.39, 1.37, 8.61], [3.21, 5.73, 8.38], [0.44, 0.13, 8.56], [4.9, 3.31, 9.73], [1.14, 3.31, 9.41], [2.48, 8.92, 9.64], [3.78, 8.97, 9.64], [0.69, 6.37, 10.64], [3.18, 0.58, 10.65], [2.49, 4.88, 10.63], [0.0, 10.66, 10.62], [4.51, 3.66, 10.89], [1.87, 9.27, 10.73], [0.02, 6.6, 11.72], [3.74, 6.59, 11.69], [2.52, 0.84, 11.72], [1.24, 0.86, 11.68], [1.86, 3.96, 12.75], [4.36, 9.74, 12.75], [2.5, 8.3, 12.78], [5.01, 2.52, 12.78], [0.65, 6.87, 12.81], [3.15, 1.09, 12.81], [2.5, 4.24, 13.83], [3.79, 4.24, 13.83], [5.01, 10.02, 13.83], [1.29, 10.02, 13.83], [3.15, 7.39, 14.85], [0.65, 1.61, 14.85], [5.01, 5.96, 14.88], [2.5, 0.18, 14.88], [1.86, 4.52, 14.91], [4.36, 10.3, 14.91], [2.5, 7.67, 15.93], [1.21, 7.67, 15.93], [5.01, 1.89, 15.93], [3.72, 1.89, 15.93], [4.36, 5.04, 16.94], [1.86, 10.82, 16.94], [5.01, 9.39, 16.98], [2.5, 3.61, 16.98], [3.15, 7.95, 17.01], [0.65, 2.17, 17.01], [5.01, 5.32, 18.03], [1.29, 5.32, 18.03], [2.5, 11.1, 18.03], [3.79, 11.1, 18.03], [0.65, 8.48, 19.04], [3.15, 2.7, 19.04], [2.5, 7.04, 19.08], [5.01, 1.26, 19.08], [4.36, 5.6, 19.11], [1.86, 11.38, 19.11], [0.08, 8.67, 20.18], [3.8, 8.6, 20.27], [2.49, 2.95, 20.14], [1.21, 3.01, 20.1], [1.79, 6.04, 21.02], [4.49, 0.27, 21.1], [2.64, 10.46, 21.05], [4.9, 4.62, 21.28], [0.77, 8.93, 21.23], [3.14, 3.14, 21.22], [2.18, 6.3, 22.21], [3.44, 6.38, 22.48], [0.22, 0.66, 22.11], [1.5, 0.55, 22.01], [3.17, 9.96, 23.25], [1.05, 3.69, 23.18], [4.7, 8.17, 23.27], [2.66, 1.98, 23.45], [1.32, 6.44, 23.16], [4.72, 1.14, 23.15], [2.24, 9.98, 24.11], [1.47, 9.02, 24.33], [0.29, 4.04, 24.11], [4.06, 4.17, 24.0], [2.72, 5.82, 24.98], [2.1, 11.08, 24.85], [0.92, 4.35, 25.27], [3.77, 11.15, 45.22], [4.43, 0.96, 44.34], [4.28, 2.46, 45.23], [1.09, 0.52, 44.01], [2.04, 3.59, 43.89], [3.7, 3.84, 44.33], [1.19, 10.61, 43.02], [4.59, 4.18, 42.84], [3.72, 1.34, 42.78], [1.86, 11.08, 41.49], [2.91, 0.94, 41.31], [1.99, 2.39, 40.98], [4.02, 0.47, 40.04], [4.72, 3.47, 39.7], [1.36, 2.93, 39.45], [3.86, 10.61, 39.01], [2.22, 4.3, 38.76], [1.51, 1.52, 38.42], [4.49, 11.14, 37.47], [0.47, 0.99, 37.12], [4.49, 2.4, 36.76], [1.51, 0.47, 35.82], [2.22, 3.47, 35.48], [3.86, 2.93, 35.23], [1.36, 10.61, 34.79], [4.72, 4.3, 34.54], [4.02, 1.52, 34.2], [1.99, 11.14, 33.25], [2.98, 0.99, 32.9], [1.98, 2.4, 32.54], [4.02, 0.47, 31.6], [4.72, 3.47, 31.26], [1.36, 2.93, 31.0], [3.86, 10.61, 30.59], [2.24, 4.3, 30.33], [1.3, 1.54, 29.95], [4.49, 11.08, 29.04], [0.2, 1.08, 28.66], [3.89, 2.22, 28.44], [1.28, 0.65, 27.32], [1.33, 3.27, 27.73], [2.91, 2.74, 27.06], [1.27, 10.7, 26.42], [3.64, 4.43, 26.81], [3.07, 1.96, 25.61], [3.77, 5.37, 45.22], [4.43, 6.74, 44.34], [4.28, 8.24, 45.23], [1.09, 6.3, 44.01], [2.04, 9.36, 43.89], [3.7, 9.62, 44.33], [1.19, 4.84, 43.02], [4.59, 9.95, 42.84], [3.72, 7.11, 42.78], [1.86, 5.3, 41.49], [2.91, 6.71, 41.31], [1.99, 8.17, 40.98], [4.02, 6.25, 40.04], [4.72, 9.25, 39.7], [1.36, 8.71, 39.45], [3.86, 4.84, 39.01], [2.22, 10.08, 38.76], [1.51, 7.3, 38.42], [4.49, 5.37, 37.47], [0.47, 6.77, 37.12], [4.49, 8.17, 36.76], [1.51, 6.25, 35.82], [2.22, 9.25, 35.48], [3.86, 8.71, 35.23], [1.36, 4.84, 34.79], [4.72, 10.08, 34.54], [4.02, 7.3, 34.2], [1.99, 5.37, 33.25], [2.98, 6.77, 32.9], [1.98, 8.17, 32.54], [4.02, 6.25, 31.6], [4.72, 9.25, 31.26], [1.36, 8.71, 31.0], [3.87, 4.83, 30.61], [2.21, 10.09, 30.36], [1.52, 7.37, 29.87], [4.63, 5.35, 29.1], [0.4, 6.89, 28.64], [4.31, 8.17, 28.26], [1.1, 6.14, 27.18], [2.15, 9.36, 27.13], [3.77, 8.8, 26.7], [0.35, 4.53, 27.02], [4.61, 10.27, 26.22], [3.87, 7.65, 25.43]], "relaxed_positions_A": [[2.78, 4.42, 6.61], [0.81, 1.59, 6.92], [0.01, 3.71, 6.92], [2.39, 5.28, 7.48], [1.15, 5.64, 7.49], [5.0, 0.75, 7.5], [3.83, 0.6, 7.09], [4.02, 3.01, 8.84], [1.85, 8.54, 8.62], [4.97, 7.3, 8.66], [2.39, 1.37, 8.61], [3.21, 5.73, 8.38], [0.44, 0.13, 8.56], [4.9, 3.31, 9.73], [1.14, 3.31, 9.41], [2.48, 8.92, 9.64], [3.78, 8.97, 9.64], [0.69, 6.37, 10.64], [3.18, 0.58, 10.65], [2.49, 4.88, 10.63], [0.0, 10.66, 10.62], [4.51, 3.66, 10.89], [1.87, 9.27, 10.73], [0.02, 6.6, 11.72], [3.74, 6.59, 11.69], [2.52, 0.84, 11.72], [1.24, 0.86, 11.68], [1.86, 3.96, 12.75], [4.36, 9.74, 12.75], [2.5, 8.3, 12.78], [5.01, 2.52, 12.78], [0.65, 6.87, 12.81], [3.15, 1.09, 12.81], [2.5, 4.24, 13.83], [3.79, 4.24, 13.83], [5.01, 10.02, 13.83], [1.29, 10.02, 13.83], [3.15, 7.39, 14.85], [0.65, 1.61, 14.85], [5.01, 5.96, 14.88], [2.5, 0.18, 14.88], [1.86, 4.52, 14.91], [4.36, 10.3, 14.91], [2.5, 7.67, 15.93], [1.21, 7.67, 15.93], [5.01, 1.89, 15.93], [3.72, 1.89, 15.93], [4.36, 5.04, 16.94], [1.86, 10.82, 16.94], [5.01, 9.39, 16.98], [2.5, 3.61, 16.98], [3.15, 7.95, 17.01], [0.65, 2.17, 17.01], [5.01, 5.32, 18.03], [1.29, 5.32, 18.03], [2.5, 11.1, 18.03], [3.79, 11.1, 18.03], [0.65, 8.48, 19.04], [3.15, 2.7, 19.04], [2.5, 7.04, 19.08], [5.01, 1.26, 19.08], [4.36, 5.6, 19.11], [1.86, 11.38, 19.11], [0.11, 8.66, 20.2], [3.84, 8.55, 20.35], [2.5, 2.94, 20.14], [1.21, 3.0, 20.11], [1.79, 6.02, 21.02], [4.49, 0.29, 21.14], [2.67, 10.45, 21.01], [4.89, 4.61, 21.25], [0.83, 8.92, 21.22], [3.15, 3.12, 21.23], [2.15, 6.3, 22.21], [3.4, 6.38, 22.53], [0.24, 0.67, 22.12], [1.52, 0.53, 21.99], [3.17, 9.98, 23.24], [1.13, 3.71, 23.16], [4.69, 8.19, 23.21], [2.69, 1.95, 23.42], [1.27, 6.45, 23.14], [4.79, 1.17, 23.18], [2.23, 10.0, 24.09], [1.43, 9.06, 24.3], [0.35, 4.05, 24.08], [4.12, 4.17, 23.95], [2.76, 5.83, 24.9], [2.09, 11.11, 24.84], [0.96, 4.38, 25.24], [3.7, 11.16, 45.2], [4.37, 0.98, 44.32], [4.22, 2.48, 45.2], [1.02, 0.54, 43.99], [1.97, 3.61, 43.87], [3.63, 3.86, 44.31], [1.12, 10.63, 42.99], [4.52, 4.19, 42.82], [3.66, 1.36, 42.76], [1.8, 11.1, 41.47], [2.84, 0.96, 41.29], [1.93, 2.41, 40.96], [3.95, 0.49, 40.02], [4.65, 3.49, 39.68], [1.29, 2.95, 39.42], [3.8, 10.63, 38.99], [2.15, 4.32, 38.74], [1.45, 1.54, 38.4], [4.42, 11.16, 37.45], [0.41, 1.01, 37.1], [4.42, 2.42, 36.74], [1.45, 0.49, 35.8], [2.15, 3.49, 35.46], [3.79, 2.95, 35.2], [1.29, 10.63, 34.77], [4.65, 4.32, 34.52], [3.95, 1.54, 34.18], [1.92, 11.16, 33.23], [2.91, 1.01, 32.88], [1.92, 2.42, 32.52], [3.95, 0.49, 31.58], [4.65, 3.49, 31.24], [1.29, 2.95, 30.98], [3.79, 10.63, 30.56], [2.16, 4.33, 30.33], [1.26, 1.56, 29.94], [4.45, 11.1, 29.02], [0.18, 1.09, 28.63], [3.88, 2.24, 28.43], [1.27, 0.65, 27.32], [1.33, 3.29, 27.7], [2.91, 2.76, 27.03], [1.25, 10.72, 26.39], [3.65, 4.44, 26.77], [3.07, 1.96, 25.59], [3.7, 5.39, 45.2], [4.37, 6.76, 44.32], [4.22, 8.26, 45.2], [1.02, 6.32, 43.99], [1.97, 9.38, 43.87], [3.63, 9.64, 44.31], [1.12, 4.85, 42.99], [4.52, 9.97, 42.82], [3.66, 7.13, 42.76], [1.8, 5.32, 41.47], [2.84, 6.73, 41.29], [1.93, 8.19, 40.96], [3.95, 6.27, 40.02], [4.65, 9.27, 39.68], [1.29, 8.73, 39.42], [3.8, 4.86, 38.99], [2.15, 10.1, 38.74], [1.45, 7.32, 38.4], [4.42, 5.39, 37.45], [0.41, 6.79, 37.1], [4.42, 8.19, 36.74], [1.45, 6.27, 35.8], [2.15, 9.27, 35.46], [3.79, 8.73, 35.2], [1.29, 4.86, 34.77], [4.65, 10.1, 34.52], [3.95, 7.32, 34.18], [1.92, 5.39, 33.23], [2.91, 6.79, 32.88], [1.92, 8.19, 32.52], [3.95, 6.27, 31.58], [4.65, 9.27, 31.24], [1.29, 8.73, 30.98], [3.8, 4.85, 30.58], [2.14, 10.11, 30.35], [1.46, 7.37, 29.87], [4.56, 5.38, 29.08], [0.36, 6.9, 28.62], [4.28, 8.19, 28.25], [1.09, 6.15, 27.18], [2.12, 9.38, 27.11], [3.75, 8.82, 26.68], [0.36, 4.54, 26.97], [4.58, 10.3, 26.22], [3.87, 7.67, 25.41]], "largest_force_eV_per_A": 0.142}, "notes_on_the_results": {"warnings": ["CaCO₃'s bare levels, and so the dipole, are those of its partly filled plane, and may be far from a real surface's. So may the line-up, where the crystals hardly bond.", "Alone, the slab of GeO₂ has states deep in its gap, as a face that isn't fully reconstructed does. Its bare levels, the dipole and the work may therefore be far from a real surface's, and so may the line-up where the crystals hardly bond.", "The joined cell has rearranged, moving an atom of O in CaCO₃ by 1.6 Å and an atom of O in GeO₂ by 1.2 Å, and another search could end elsewhere.", "Alone, the slab of CaCO₃ has rearranged, moving an atom of O by 2.2 Å. Its bare levels are that slab's, and the work is measured against it.", "Alone, the slab of GeO₂ has rearranged, moving an atom of Ge by 1.5 Å, much as in the joined cell. Its bare levels are that slab's, and the work is measured against it."]}, "run_times": ["structure search with the learned potential PET-MAD and D3 (180 atoms): 1,154 s on 16 vCPUs (AMD EPYC).", "r²SCAN+rVV10 potentials and edges of a bulk crystal in our DFT code, 2 runs (9 to 10 atoms): 4 to 12 s each on 16 vCPUs (AMD EPYC, Intel Xeon).", "HSE06 band edges of a bulk crystal in our DFT code, 2 runs (9 to 10 atoms): 6 to 9 s each on 16 vCPUs (AMD EPYC).", "r²SCAN+rVV10 relaxation of a slab in our DFT code, 5 runs (90 to 180 atoms): 63 to 1,241 s each on 16 vCPUs (AMD EPYC, Intel Xeon).", "r²SCAN+rVV10 single point of a slab in our DFT code, 5 runs (90 to 180 atoms): 22 to 248 s each on 16 vCPUs (AMD EPYC, Intel Xeon)."]}